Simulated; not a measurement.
{"formula": "TlBaTaSe4", "space_group": "P2_1/m", "property": "Bader charges", "method": {"name": "r²SCAN+rVV10, with Bader's analysis of the density", "program": "our DFT code", "known_error": "In our tests on over 100 crystals, our DFT code's and VASP's mean charges of an element differed by 0.01 e in the median, and by about 0.3 e at most, in perchlorates, where our DFT code's match a calculation with all the electrons."}, "notes": ["Sites are numbered by element in the order of the structure's list, and are given only where an element's atoms differ by 0.05 e or more.", "A Bader charge is not an oxidation state: in a salt it's usually smaller, and in an alloy it also counts how the atoms share the space.", "Our own script averages the atoms' charges, and gives any maximum of the density on a bond between two like atoms of a non-metal or metalloid to those atoms.", "The values leave out spin–orbit coupling.", "The remaining notes are on the crystal's structure and ground state.", "The gap in r²SCAN+rVV10 is typically 20 to 30% too narrow, by our tests."], "values": {"mean_charges_e": {"Tl": 0.64, "Ba": 1.47, "Ta": 1.79, "Se": -0.97}, "charges_of_unlike_sites_e": {"Se1": -1.03, "Se2": -0.95, "Se3": -0.96}, "mean_basin_volumes_Å3": {"Tl": 32.3, "Ba": 27.9, "Ta": 15.8, "Se": 37.6}}, "structure": {"cell": {"a": 7.328, "b": 7.162, "c": 9.066, "beta": 107.91}, "sites": [["Tl", "2e", 0.2223, 0.25, 0.4311], ["Ba", "2e", 0.2703, 0.25, 0.9529], ["Ta", "2e", 0.6996, 0.25, 0.7911], ["Se", "2e", 0.8733, 0.25, 0.0628], ["Se", "2e", 0.9071, 0.25, 0.6338], ["Se", "4f", 0.4863, 0.511, 0.734]], "relaxed_in": "r²SCAN+rVV10", "starting_structure": "a guess, made by putting other elements into another crystal's structure, and relaxing or resizing it with learned potentials"}, "ground_state": {"method": "r²SCAN+rVV10", "program": "our DFT code", "energy_above_hull_meV_per_atom": 13, "magnetic_order": "none"}, "run_times": {"this_property": ["Our DFT code, r²SCAN+rVV10 single point with Bader charges (14 atoms, 90 k-points): 22 s on 16 vCPUs (Intel Xeon)."]}}